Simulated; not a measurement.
{"series": "Adsorption of SiH3(NiPr2) on H-ended (100) faces", "what_changes": "the semiconductor", "about": "These values are gathered from the members' own records, and the series may have further members that aren't given here. A pair of members is compared in the methods that have both. The methods disagree on it if two put it in opposite orders, each by more than any stated margin, and it's otherwise too close to tell if one is within that margin. Signs are counted likewise. A percentage is null where the mean size is within the margin. Agreement between methods doesn't show that they're right.", "quantities": [{"quantity": "adsorption energy, in eV", "methods_and_checks": ["Plane-wave PAW DFT, with one adsorbate in a periodic slab's cell. A learned potential proposed the poses, r²SCAN+rVV10 relaxed the best, and the other functionals took its lowest structure, which they relaxed again on metals and left as it was elsewhere, so another form may be lower in them. Each value is for the lowest structure found in which the adsorbate stays whole, counted from the clean slab and the free adsorbate, and is negative for binding. A member that reacted in every start, or in effect in its lowest structure, is missing. Reactions weren't searched for and no barrier was calculated, so a member with no remark on a lower product may be only metastable too. Members can also differ in their cell, as each one's coverage shows, and unlike surfaces in their slab's thickness and in how fully they're ended."], "members": [{"member": "Si(100)-(2×1), with one H on each dimer atom", "note": "0.8 per nm²; no bond to the surface; its class is unchecked against measurements", "r²SCAN+rVV10": -0.44, "rev-vdW-DF2": -0.45, "RPBE-D3": -0.4, "HSE06-D3": -0.58, "ωB97M-V": -0.57}, {"member": "Si₀.₅Ge₀.₅(100)-(2×1), with one H on each dimer atom", "note": "0.8 per nm²; no bond to the surface; its class is unchecked against measurements", "r²SCAN+rVV10": -0.46, "rev-vdW-DF2": -0.46, "RPBE-D3": -0.44, "HSE06-D3": -0.6, "ωB97M-V": -0.58}, {"member": "Ge(100)-(2×1), with one H on each dimer atom", "note": "0.8 per nm²; no bond to the surface; its class is unchecked against measurements", "r²SCAN+rVV10": -0.48, "rev-vdW-DF2": -0.44, "RPBE-D3": -0.44, "HSE06-D3": -0.62, "ωB97M-V": -0.59}], "agreement": {"margin": 0.05, "all methods": {"on_each_member's_sign": {"agree": 3, "disagree": 0}, "on_each_pair's_order": {"agree": 0, "disagree": 0, "too_close_to_tell": 3}}, "rev-vdW-DF2 against r²SCAN+rVV10": {"on_each_member's_sign": {"agree": 3, "disagree": 0}, "on_each_pair's_order": {"agree": 0, "disagree": 0, "too_close_to_tell": 3}, "mean_difference": 0.01, "mean_absolute_difference_as_percent_of_the_mean_size": 3.6, "mean_absolute_difference_in_changes_between_members_as_percent_of_their_mean_size": null}, "RPBE-D3 against r²SCAN+rVV10": {"on_each_member's_sign": {"agree": 3, "disagree": 0}, "on_each_pair's_order": {"agree": 0, "disagree": 0, "too_close_to_tell": 3}, "mean_difference": 0.0333, "mean_absolute_difference_as_percent_of_the_mean_size": 7.2, "mean_absolute_difference_in_changes_between_members_as_percent_of_their_mean_size": null}, "HSE06-D3 against r²SCAN+rVV10": {"on_each_member's_sign": {"agree": 3, "disagree": 0}, "on_each_pair's_order": {"agree": 0, "disagree": 0, "too_close_to_tell": 3}, "mean_difference": -0.14, "mean_absolute_difference_as_percent_of_the_mean_size": 30.4, "mean_absolute_difference_in_changes_between_members_as_percent_of_their_mean_size": null}, "ωB97M-V against r²SCAN+rVV10": {"on_each_member's_sign": {"agree": 3, "disagree": 0}, "on_each_pair's_order": {"agree": 0, "disagree": 0, "too_close_to_tell": 3}, "mean_difference": -0.12, "mean_absolute_difference_as_percent_of_the_mean_size": 26.1, "mean_absolute_difference_in_changes_between_members_as_percent_of_their_mean_size": null}}}]}